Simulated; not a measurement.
{"series": "Grain boundaries in IrAl (CsCl type): symmetric tilt about [-111]", "what_changes": "the tilt angle, which is 0° on (110)", "about": "These values are gathered from the members' own records, and the series may have further members that aren't given here. A pair of members is compared in the methods that have both. The methods disagree on it if two put it in opposite orders, each by more than any stated margin, and it's otherwise too close to tell if one is within that margin. Signs are counted likewise. A percentage is null where the mean size is within the margin. Agreement between methods doesn't show that they're right.", "quantities": [{"quantity": "the boundary's energy, in J/m²", "methods_and_checks": ["DFT at 0 K in the DFT code, on the lowest form that a search with potentials found, but for any that was set aside. r²SCAN relaxed it, and PBEsol and RPBE are single points, scaled to their own bulk volumes. The boundary has the crystal's own composition. The parted faces keep the boundary's repeat, with no larger reconstruction, and may keep part of the boundary. A larger repeat or a further search may find a weaker cut. Our energies of conducting compounds' boundaries have no lab check, as we found no usable measurement."], "members": [{"member": "17.9°, Σ31 (651)[-111] symmetric tilt boundary", "r²SCAN": 1.293, "PBEsol": 1.255, "RPBE": 1.084}, {"member": "21.8°, Σ21 (541)[-111] symmetric tilt boundary", "r²SCAN": 1.313, "PBEsol": 1.26, "RPBE": 1.088}, {"member": "27.8°, Σ13 (431)[-111] symmetric tilt boundary", "r²SCAN": 1.384, "PBEsol": 1.323, "RPBE": 1.139}, {"member": "32.2°, Σ39 (752)[-111] symmetric tilt boundary", "r²SCAN": 1.467, "PBEsol": 1.41, "RPBE": 1.217}, {"member": "38.2°, Σ7 (321)[-111] symmetric tilt boundary", "r²SCAN": 1.203, "PBEsol": 1.155, "RPBE": 0.992}, {"member": "46.8°, Σ19 (532)[-111] symmetric tilt boundary", "note": "The grains are distorted even in their middles (an atom's neighbours lie up to 0.14 Å from their places), so the two boundaries interact. ", "r²SCAN": 1.253, "PBEsol": 1.2, "RPBE": 1.046}, {"member": "50.6°, Σ37 (743)[-111] symmetric tilt boundary", "note": "The grains are distorted even in their middles (an atom's neighbours lie up to 0.16 Å from their places), so the two boundaries interact. ", "r²SCAN": 1.193, "PBEsol": 1.139, "RPBE": 1.0}, {"member": "60.0°, Σ3 (112)[1-10] symmetric tilt boundary", "r²SCAN": 0.603, "PBEsol": 0.548, "RPBE": 0.49}], "agreement": {"margin": 0.02, "all methods": {"on_each_member's_sign": {"agree": 8, "disagree": 0}, "on_each_pair's_order": {"agree": 26, "disagree": 0, "too_close_to_tell": 2}}, "PBEsol against r²SCAN": {"on_each_member's_sign": {"agree": 8, "disagree": 0}, "on_each_pair's_order": {"agree": 26, "disagree": 0, "too_close_to_tell": 2}, "mean_difference": -0.0524, "mean_absolute_difference_as_percent_of_the_mean_size": 4.3, "mean_absolute_difference_in_changes_between_members_as_percent_of_their_mean_size": 2.9}, "RPBE against r²SCAN": {"on_each_member's_sign": {"agree": 8, "disagree": 0}, "on_each_pair's_order": {"agree": 26, "disagree": 0, "too_close_to_tell": 2}, "mean_difference": -0.207, "mean_absolute_difference_as_percent_of_the_mean_size": 17.0, "mean_absolute_difference_in_changes_between_members_as_percent_of_their_mean_size": 17.3}}}, {"quantity": "the work of separation, in J/m²", "methods_and_checks": ["DFT at 0 K in the DFT code, on the lowest form that a search with potentials found, but for any that was set aside. r²SCAN relaxed it, and PBEsol and RPBE are single points, scaled to their own bulk volumes. The boundary has the crystal's own composition. The parted faces keep the boundary's repeat, with no larger reconstruction, and may keep part of the boundary. A larger repeat or a further search may find a weaker cut. Our energies of conducting compounds' boundaries have no lab check, as we found no usable measurement."], "members": [{"member": "17.9°, Σ31 (651)[-111] symmetric tilt boundary", "r²SCAN": 3.1, "PBEsol": 3.26, "RPBE": 2.53}, {"member": "21.8°, Σ21 (541)[-111] symmetric tilt boundary", "r²SCAN": 3.1, "PBEsol": 3.28, "RPBE": 2.54}, {"member": "27.8°, Σ13 (431)[-111] symmetric tilt boundary", "r²SCAN": 3.13, "PBEsol": 3.32, "RPBE": 2.57}, {"member": "32.2°, Σ39 (752)[-111] symmetric tilt boundary", "r²SCAN": 3.17, "PBEsol": 3.35, "RPBE": 2.6}, {"member": "38.2°, Σ7 (321)[-111] symmetric tilt boundary", "r²SCAN": 3.54, "PBEsol": 3.71, "RPBE": 2.91}, {"member": "46.8°, Σ19 (532)[-111] symmetric tilt boundary", "note": "The grains are distorted even in their middles (an atom's neighbours lie up to 0.14 Å from their places), so the two boundaries interact. ", "r²SCAN": 3.47, "PBEsol": 3.65, "RPBE": 2.84}, {"member": "50.6°, Σ37 (743)[-111] symmetric tilt boundary", "note": "The grains are distorted even in their middles (an atom's neighbours lie up to 0.16 Å from their places), so the two boundaries interact. ", "r²SCAN": 3.57, "PBEsol": 3.76, "RPBE": 2.92}, {"member": "60.0°, Σ3 (112)[1-10] symmetric tilt boundary", "r²SCAN": 4.16, "PBEsol": 4.35, "RPBE": 3.44}], "agreement": {"margin": 0.04, "all methods": {"on_each_member's_sign": {"agree": 8, "disagree": 0}, "on_each_pair's_order": {"agree": 23, "disagree": 0, "too_close_to_tell": 5}}, "PBEsol against r²SCAN": {"on_each_member's_sign": {"agree": 8, "disagree": 0}, "on_each_pair's_order": {"agree": 23, "disagree": 0, "too_close_to_tell": 5}, "mean_difference": 0.18, "mean_absolute_difference_as_percent_of_the_mean_size": 5.3, "mean_absolute_difference_in_changes_between_members_as_percent_of_their_mean_size": 3.0}, "RPBE against r²SCAN": {"on_each_member's_sign": {"agree": 8, "disagree": 0}, "on_each_pair's_order": {"agree": 23, "disagree": 0, "too_close_to_tell": 5}, "mean_difference": -0.611, "mean_absolute_difference_as_percent_of_the_mean_size": 18.0, "mean_absolute_difference_in_changes_between_members_as_percent_of_their_mean_size": 16.0}}}, {"quantity": "the excess volume, in Å³/Å²", "methods_and_checks": ["DFT at 0 K in the DFT code, on the lowest form that a search with potentials found, but for any that was set aside. r²SCAN relaxed it, and PBEsol and RPBE are single points, scaled to their own bulk volumes. The boundary has the crystal's own composition. The parted faces keep the boundary's repeat, with no larger reconstruction, and may keep part of the boundary. A larger repeat or a further search may find a weaker cut. Our energies of conducting compounds' boundaries have no lab check, as we found no usable measurement."], "members": [{"member": "17.9°, Σ31 (651)[-111] symmetric tilt boundary", "r²SCAN": 0.37}, {"member": "21.8°, Σ21 (541)[-111] symmetric tilt boundary", "r²SCAN": 0.35}, {"member": "27.8°, Σ13 (431)[-111] symmetric tilt boundary", "r²SCAN": 0.38}, {"member": "32.2°, Σ39 (752)[-111] symmetric tilt boundary", "r²SCAN": 0.42}, {"member": "38.2°, Σ7 (321)[-111] symmetric tilt boundary", "r²SCAN": 0.38}, {"member": "46.8°, Σ19 (532)[-111] symmetric tilt boundary", "note": "The grains are distorted even in their middles (an atom's neighbours lie up to 0.14 Å from their places), so the two boundaries interact. ", "r²SCAN": 0.34}, {"member": "50.6°, Σ37 (743)[-111] symmetric tilt boundary", "note": "The grains are distorted even in their middles (an atom's neighbours lie up to 0.16 Å from their places), so the two boundaries interact. ", "r²SCAN": 0.3}, {"member": "60.0°, Σ3 (112)[1-10] symmetric tilt boundary", "r²SCAN": 0.17}]}]}